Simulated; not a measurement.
{"property": "energy of slip along a plane", "host": "InSb", "host_structure": "zinc-blende", "slip": "slip by 1/6[1 1 -2] on (1 1 1), in the glide set", "condition": "−3% of normal strain", "series": ["The slip by 1/6[1 1 -2] on (1 1 1), in the glide set in zinc-blende InSb, by normal strain"], "definition": "It's the generalised stacking-fault energy: the excess over the perfect crystal, for each unit of area, as the crystal above a plane slips on that below. Its highest value is the unstable fault energy, and isn't a dislocation's Peierls barrier. On the straight path the atoms and the cell relax only along the normal. No atom relaxes along the vector, and the plane keeps its smallest cell, so a lower route may exist. The strain lies along the normal, with the plane's lattice held. Every functional's energy is at r²SCAN's constant normal stress, and counts the work done against that, which is most of the strain's effect, so their agreement on it says little.", "method": "r²SCAN, with plane waves and PAW, in a leaning periodic cell of 12 atoms with no vacuum, and one slip plane in its 22 Å. The learned potential PET-MAD mapped 99 shifts, up to 0.9 Å to either side of the straight path, in the unstrained neutral crystal. It found no route over 4% lower, and r²SCAN's top fell by under 2% when it was shaken and freed sideways. The plane waves faded out smoothly about a cutoff of 360 eV, with Gaussian smearing of 0.05 eV, and energies are taken to zero width. It was relaxed on 6×6×1 k-points, and its energy is on 10×10×1. The DFT code's search for lower electronic states ran on each final structure, and included magnetic ones. HSE06, PBEsol and LDA repeated the highest points and the end as single points on r²SCAN's structures, at 300, 300 and 300 eV. The structures were scaled by 0.995 for PBEsol and 0.984 for LDA, which brings the pure host to that functional's own volume. HSE06 took the coarser mesh, and its energies add r²SCAN's change from that to the finer one. There is no spin–orbit coupling, and no vibration or temperature. Neighbours are listed out to 3.46 Å, or to 1.22 times the nearest one's distance if that is more.", "known_errors": "The energy of slip hasn't been checked against measurements. Cells half as long again moved six curves' tops by 0.3% on average. A search on a wider grid, with about four times the points, found no lower unbroken path for any of 20 curves drawn at random. The effect of strain or of carriers hasn't been checked against measurements.", "doubts": ["Some of these results are doubtful; see the notes after them."], "geometry_r2SCAN": {"vector_in_the_printed_cells_ang": [2.318, 1.338, 0.0], "its_length_ang": 2.676, "gap_between_the_atomic_planes_ang": 0.877}, "straight_path": {"highest_energy_mJ_per_m2": {"r2SCAN": 1005, "HSE06": 1022, "PBEsol": 993, "LDA": 1049}, "agreement": "The methods agree on the sign. They span 56, or 6% of their mean size.", "its_share_of_the_vector": 0.5, "steepest_slope_r2SCAN_GPa": 12.34, "curve_r2SCAN": {"share_of_the_vector": [0.1, 0.2, 0.3, 0.4, 0.5, 0.6, 0.7, 0.8, 0.9, 1.0], "energy_mJ_per_m2": [166, 485, 768, 944, 1005, 954, 787, 513, 204, 42.9], "restoring_stress_GPa": [10.65, 12.0, 8.61, 4.36, 0.2, -4.0, -8.3, -11.59, -10.32, 0.0], "expansion_along_the_normal_ang": [0.05, 0.16, 0.25, 0.32, 0.34, 0.32, 0.26, 0.18, 0.08, 0.04], "gap_on_the_mesh_eV": [0.5, 0.11, 0.1, 0.0, 0.0, 0.0, 0.06, 0.15, 0.43, 0.6], "shortest_distance_across_the_plane_ang": ["Sb–In 2.72", "Sb–In 2.68", "Sb–In 2.67", "Sb–In 2.67", "Sb–In 2.67", "Sb–In 2.67", "Sb–In 2.67", "Sb–In 2.68", "Sb–In 2.73", "Sb–In 2.82"]}, "at_the_highest_point_r2SCAN": {"on_the_coarser_mesh_mJ_per_m2": 998, "nearest_inequivalent_atoms": [{"element": "Sb", "height_ang": -4.3, "neighbours_ang": "1 In at 2.794, 3 In at 2.814", "bader_charge_e": -0.52}, {"element": "In", "height_ang": -3.43, "neighbours_ang": "1 Sb at 2.766, 3 Sb at 2.814", "bader_charge_e": 0.57}, {"element": "Sb", "height_ang": -0.66, "neighbours_ang": "2 In at 2.670, 1 In at 2.766", "bader_charge_e": -0.6}, {"element": "In", "height_ang": 0.66, "neighbours_ang": "2 Sb at 2.670, 1 Sb at 2.760", "bader_charge_e": 0.53}, {"element": "Sb", "height_ang": 3.42, "neighbours_ang": "1 In at 2.760, 3 In at 2.812", "bader_charge_e": -0.52}, {"element": "In", "height_ang": 4.29, "neighbours_ang": "1 Sb at 2.789, 3 Sb at 2.812", "bader_charge_e": 0.54}], "cell_ang": [[4.635, 0.0, 0.0], [2.318, 4.014, 0.0], [1.159, 0.669, 22.369]], "atoms_ang": ["In 2.318 1.338 0.392", "Sb 2.318 1.338 3.185", "In 4.635 2.676 4.063", "Sb 4.635 2.676 6.857", "In 6.953 4.014 7.727", "Sb 6.953 4.014 10.493", "In 3.476 2.007 11.818", "Sb 3.476 2.007 14.578", "In 5.794 3.345 15.441", "Sb 5.794 3.345 18.230", "In 1.159 0.669 19.098", "Sb 1.159 0.669 21.889"]}}, "energy_at_the_straight_path's_end_mJ_per_m2": {"r2SCAN": 42.9, "HSE06": 39.4, "PBEsol": 40.8, "LDA": 43.2}, "perfect_crystal_r2SCAN": {"space_group": "F-43m (216)", "unstrained_cell_to_which_the_indices_refer": {"a_ang": 6.555, "b_ang": 6.555, "c_ang": 6.555, "alpha": 90.0, "beta": 90.0, "gamma": 90.0}, "bulk_modulus_at_fixed_shape_and_sites_GPa": 43, "unstrained_gap_eV": 0.03, "stress_xx_yy_zz_GPa_tension_positive": [-0.8, -0.8, -2.7], "atoms": [{"element": "In", "neighbours_ang": "1 Sb at 2.794, 3 Sb at 2.816", "bader_charge_e": 0.54}, {"element": "Sb", "neighbours_ang": "1 In at 2.794, 3 In at 2.816", "bader_charge_e": -0.54}]}, "notes_on_the_results": {"doubts": ["In HSE06 the DFT code warned of gap_may_close. That is a numerical caution on a cell with little or no gap, and not a finding."]}, "run_times": ["r²SCAN relaxation of the perfect crystal, in the DFT code (2 atoms): 9 s on 8 vCPUs (AMD EPYC).", "a search of paths of slip on the learned potential PET-MAD (6 atoms): 18 s on 16 vCPUs (AMD EPYC).", "r²SCAN single points of the perfect crystal, in the DFT code (12 atoms): 31 s on 8 vCPUs (Intel Xeon).", "r²SCAN relaxations and single points along a slip, in the DFT code, 2 runs (12 atoms): 67 to 574 s each on 16 vCPUs (Intel Xeon).", "HSE06 single points on r²SCAN's structures, in the DFT code (12 atoms): 181 s on 16 vCPUs (Intel Xeon).", "PBEsol search for the perfect crystal's volume, in the DFT code (2 atoms): 16 s on 8 vCPUs (Intel Xeon).", "PBEsol single points on r²SCAN's structures, in the DFT code (12 atoms): 48 s on 16 vCPUs (Intel Xeon).", "LDA search for the perfect crystal's volume, in the DFT code (2 atoms): 14 s on 8 vCPUs (Intel Xeon).", "LDA single points on r²SCAN's structures, in the DFT code (12 atoms): 23 s on 16 vCPUs (AMD EPYC)."]}